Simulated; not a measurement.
{"material": "Pnma BaBr₂(001) on P6₃/mmc MoSe₂(0001)", "family": "junctions of semiconductors and insulators", "design": {"substrate": "MoSe2", "film": "BaBr2", "fit": 1}, "method": "One abrupt interface between two stoichiometric slabs in vacuum, at 0 K, with the film strained to the substrate. Indices are on the axes of each space group's standard setting. Each crystal was relaxed beforehand in r²SCAN+rVV10 in VASP. The learned potential PET-MAD ranked its faces and endings, and with D3 chose the arrangement, and but for magnetic metals and some other magnets set the film's thinning and inner displacements and each slab's far face, which DFT holds as they are. r²SCAN+rVV10 in our DFT code (PAW, 480 eV, dipole correction) relaxed up to 6 Å on each side of the interface, and the same atoms of each slab alone, for up to three pairs of endings. The values are those of the pair with the highest work of separation less the cost of its two cuts, which is the potential's less what the bare slabs gain in DFT. Band edges are those of the unstrained bulk crystals in HSE06, plus any spin–orbit shift from r²SCAN in VASP, lined up by the atoms' potentials in each slab's middle, and followed to the interface along any field there.", "check_against_measurements": {"summary": "The valence offsets were compared with published measurements on 103 pairs, whatever face was measured, and the conduction offsets on 40, many of them derived from measured gaps. They were 0.91 and 0.93 eV off (root mean square). Half of the valence offsets were within 0.38 eV, but 19 missed by over 1 eV, and the worst by 3.9 eV. Sorted afterwards, those with a face that is said to be made neutral by a partly filled plane, or with a warning of a field, did no better than predicting no change, and those with a gap of over 6 eV were about 1.2 eV off. The work and the dipole are unchecked. About a fifth of the library was added after this comparison: most of its magnets, ordered alloys and semimetals, every crystal of over 24 atoms, and those with Pr, Nd or a noble gas.", "properties": {"valence offset": {"bar": "missed, with a mean error in a change of 0.92 eV, against a bar of 0.35 and 1.76 for predicting no change", "least_change_taken_as_resolved": "0.95 eV"}, "conduction offset": {"bar": "missed, with a mean error in a change of 0.70 eV, against a bar of 0.35 and 1.42 for predicting no change", "least_change_taken_as_resolved": "0.95 eV"}}}, "warnings": ["Nothing tests how far the two crystals would react in time, or whether this interface could be grown. Other faces, endings or oxygen contents can give very different values."], "substrate": {"formula": "MoSe2", "space_group": "P6_3/mmc", "lattice_lengths_A": [3.31, 3.31, 13.126], "face": "(0001)", "cells_in_the_ending": 1, "outer_planes_before_relaxing": "Se, Mo at 1.7 Å", "on_the_relaxed_bare_face": "each element's outermost atom lies at a depth of 0.0 Å for Se and 1.7 Å for Mo", "hse06_gap_eV": 1.4, "r2scan_rvv10_gap_without_spin_orbit_coupling_eV": 1.0, "spin_orbit_coupling_included": true, "bare_ionisation_energy_eV": 5.4, "bare_electron_affinity_eV": 4.0}, "film": {"formula": "BaBr2", "space_group": "Pnma", "lattice_lengths_A": [8.241, 4.939, 9.924], "face": "(001)", "cells_in_the_ending": 1, "outer_planes_before_relaxing": "Br, Ba at 0.5 Å, Br at 1.0 Å, Br at 2.4 Å", "on_the_relaxed_bare_face": "each element's outermost atom lies at a depth of 0.0 Å for Br and 0.7 Å for Ba", "note": "The lattice lengths are the unstrained crystal's, and the bare levels the strained film's.", "hse06_gap_eV": 5.19, "r2scan_rvv10_gap_without_spin_orbit_coupling_eV": 4.68, "spin_orbit_coupling_included": true, "bare_ionisation_energy_eV": 6.68, "bare_electron_affinity_eV": 1.49}, "fit": "2 cells of BaBr₂(001) on 9 of MoSe₂(0001), with [110] along [11-20], in 85.4 Å² and 156 atoms; the film is strained by +4.3% and +0.5% in the plane and −1.7% along its normal", "values": {"valence_offset_eV": -1.09, "conduction_offset_eV": 2.7, "work_of_separation_J_per_m2": 0.28, "shortest_distance_across_A": 3.44, "interface_dipole_eV": 0.2, "alignment": "straddling (type I), with the lower conduction edge in MoSe₂ and the higher valence edge in MoSe₂"}, "standard_errors": {}, "definitions": {"valence_offset_eV": "The film's valence edge less the substrate's.", "conduction_offset_eV": "The film's conduction edge less the substrate's.", "work_of_separation_J_per_m2": "The energy to part the interface into two relaxed slabs, with the film still strained.", "shortest_distance_across_A": "The shortest distance between an atom of the substrate and one of the film.", "interface_dipole_eV": "How far joining raises the film's levels against the substrate's, from where a common vacuum level puts them."}, "search": ["the learned potential PET-MAD, with D3's dispersion, relaxed 32 placings, and has a work of separation of 0.31 J/m² for this one", "MoSe₂ ends, before relaxing and in one cell of its face, in Se, Mo at 1.7 Å", "BaBr₂ ends, before relaxing and in one cell of its face, in Br, Ba at 0.5 Å, Br at 1.0 Å, Br at 2.4 Å"], "other_endings": [], "bonding": "shortest distance across 3.44 Å (Br–Se, the film's atom first); contacts within 1.17 times their covalent radii and 0.7 Å of both atoms' shortest: Ba–Se 3.5 per nm² at 3.63–3.88 Å", "structure": {"cell_A": [[9.93, 0.0, 0.0], [-4.965, 8.6, 0.0], [0.0, 0.0, 57.6]], "symbols": "Se Mo Se Se Mo Se Se Mo Se Se Mo Se Se Mo Se Se Mo Se Se Mo Se Se Mo Se Se Mo Se Se Mo Se Se Mo Se Se Mo Se Se Mo Se Se Mo Se Se Mo Se Se Mo Se Se Mo Se Se Mo Se Se Mo Se Se Mo Se Se Mo Se Se Mo Se Se Mo Se Se Mo Se Se Mo Se Se Mo Se Se Mo Se Se Mo Se Se Mo Se Se Mo Se Se Mo Se Se Mo Se Se Mo Se Se Mo Se Se Mo Se Se Mo Se Br Ba Br Br Ba Br Br Ba Br Br Ba Br Br Ba Br Br Ba Br Br Ba Br Br Ba Br Br Ba Br Br Ba Br Br Ba Br Br Ba Br Br Ba Br Br Ba Br Br Ba Br Br Ba Br", "substrate_atoms": 108, "positions_from_the_learned_potential_A": [[1.66, 0.96, 6.95], [0.0, 1.91, 8.61], [1.66, 0.95, 10.26], [0.0, 1.91, 13.54], [1.66, 0.96, 15.2], [0.0, 1.91, 16.86], [1.66, 0.96, 20.1], [0.0, 1.91, 21.76], [1.66, 0.96, 23.42], [0.01, 1.89, 26.69], [1.67, 0.94, 28.35], [0.01, 1.92, 29.97], [0.0, 3.82, 6.95], [-1.65, 4.78, 8.61], [0.0, 3.82, 10.26], [-1.66, 4.78, 13.54], [0.0, 3.82, 15.2], [-1.66, 4.78, 16.86], [0.0, 3.82, 20.1], [-1.66, 4.78, 21.76], [0.0, 3.82, 23.42], [-1.66, 4.78, 26.68], [0.0, 3.82, 28.31], [-1.64, 4.76, 29.99], [-1.65, 6.69, 6.95], [-3.31, 7.64, 8.61], [-1.65, 6.69, 10.26], [-3.31, 7.64, 13.54], [-1.66, 6.69, 15.2], [-3.31, 7.64, 16.86], [-1.66, 6.69, 20.1], [-3.31, 7.64, 21.76], [-1.66, 6.69, 23.42], [-3.3, 7.63, 26.7], [-1.64, 6.68, 28.35], [-3.29, 7.62, 30.0], [4.97, 0.96, 6.95], [3.31, 1.91, 8.61], [4.97, 0.95, 10.26], [3.31, 1.91, 13.54], [4.96, 0.96, 15.2], [3.31, 1.91, 16.86], [4.96, 0.96, 20.1], [3.31, 1.91, 21.76], [4.96, 0.96, 23.42], [3.32, 1.9, 26.71], [4.97, 0.95, 28.37], [3.31, 1.9, 30.02], [3.31, 3.82, 6.95], [1.66, 4.78, 8.61], [3.31, 3.82, 10.26], [1.66, 4.78, 13.54], [3.31, 3.82, 15.2], [1.66, 4.78, 16.86], [3.31, 3.82, 20.1], [1.66, 4.78, 21.76], [3.31, 3.82, 23.42], [1.67, 4.78, 26.69], [3.32, 3.81, 28.35], [1.64, 4.76, 29.97], [1.66, 6.69, 6.95], [0.0, 7.64, 8.61], [1.66, 6.69, 10.26], [0.0, 7.64, 13.54], [1.66, 6.69, 15.2], [0.0, 7.64, 16.86], [1.66, 6.69, 20.1], [0.0, 7.64, 21.76], [1.66, 6.69, 23.42], [0.01, 7.64, 26.7], [1.66, 6.68, 28.35], [0.0, 7.63, 30.02], [8.28, 0.96, 6.95], [6.62, 1.91, 8.61], [8.28, 0.95, 10.26], [6.62, 1.91, 13.54], [8.27, 0.96, 15.2], [6.62, 1.91, 16.86], [8.27, 0.96, 20.1], [6.62, 1.91, 21.76], [8.27, 0.96, 23.42], [6.62, 1.89, 26.7], [8.28, 0.95, 28.35], [6.63, 1.91, 30.02], [6.62, 3.82, 6.95], [4.97, 4.78, 8.61], [6.62, 3.82, 10.26], [4.96, 4.78, 13.54], [6.62, 3.82, 15.2], [4.96, 4.78, 16.86], [6.62, 3.82, 20.1], [4.96, 4.78, 21.76], [6.62, 3.82, 23.42], [4.98, 4.77, 26.7], [6.63, 3.81, 28.35], [4.99, 4.76, 30.0], [4.97, 6.69, 6.95], [3.31, 7.64, 8.61], [4.97, 6.69, 10.26], [3.31, 7.64, 13.54], [4.96, 6.69, 15.2], [3.31, 7.64, 16.86], [4.96, 6.69, 20.1], [3.31, 7.64, 21.76], [4.96, 6.69, 23.42], [3.32, 7.63, 26.71], [4.99, 6.67, 28.35], [3.33, 7.63, 30.0], [6.77, 2.72, 50.65], [3.86, 1.53, 49.93], [0.96, 3.2, 49.93], [-3.29, 8.53, 48.29], [8.76, 1.57, 48.02], [5.48, 0.59, 47.34], [1.79, 2.74, 45.79], [-2.35, 7.99, 45.29], [7.99, 2.01, 44.82], [4.7, 1.05, 43.47], [0.15, 3.66, 43.0], [0.98, 0.31, 42.51], [7.18, 2.47, 40.91], [3.87, 1.51, 40.42], [0.97, 3.2, 39.94], [-3.18, 8.46, 38.6], [8.82, 1.55, 38.12], [5.51, 0.6, 37.63], [1.72, 2.77, 36.09], [-2.4, 8.03, 35.45], [7.9, 2.15, 35.1], [4.66, 1.09, 33.52], [0.15, 3.7, 33.35], [0.62, 0.5, 33.05], [-0.68, 7.02, 50.65], [6.34, 5.83, 49.93], [3.45, 7.5, 49.93], [4.15, 4.23, 48.29], [1.31, 5.87, 48.02], [-1.96, 4.89, 47.34], [4.27, 7.04, 45.79], [5.1, 3.69, 45.29], [0.55, 6.31, 44.82], [-2.75, 5.34, 43.47], [2.63, 7.96, 43.0], [3.46, 4.61, 42.51], [-0.27, 6.77, 40.91], [6.36, 5.81, 40.42], [3.46, 7.5, 39.94], [4.27, 4.16, 38.6], [1.37, 5.85, 38.12], [-1.94, 4.9, 37.63], [4.17, 7.1, 36.16], [5.07, 3.74, 35.45], [0.39, 6.36, 35.1], [-2.8, 5.4, 33.49], [2.56, 8.03, 33.51], [3.16, 4.88, 33.06]], "relaxed_positions_A": [[1.66, 0.96, 6.95], [0.0, 1.91, 8.61], [1.66, 0.95, 10.26], [0.0, 1.91, 13.54], [1.66, 0.96, 15.2], [0.0, 1.91, 16.86], [1.66, 0.96, 20.1], [0.0, 1.91, 21.76], [1.66, 0.96, 23.42], [0.01, 1.89, 26.66], [1.66, 0.94, 28.34], [0.0, 1.93, 29.96], [0.0, 3.82, 6.95], [-1.65, 4.78, 8.61], [0.0, 3.82, 10.26], [-1.66, 4.78, 13.54], [0.0, 3.82, 15.2], [-1.66, 4.78, 16.86], [0.0, 3.82, 20.1], [-1.66, 4.78, 21.76], [0.0, 3.82, 23.42], [-1.66, 4.78, 26.66], [0.0, 3.82, 28.29], [-1.63, 4.76, 29.98], [-1.65, 6.69, 6.95], [-3.31, 7.64, 8.61], [-1.65, 6.69, 10.26], [-3.31, 7.64, 13.54], [-1.66, 6.69, 15.2], [-3.31, 7.64, 16.86], [-1.66, 6.69, 20.1], [-3.31, 7.64, 21.76], [-1.66, 6.69, 23.42], [-3.3, 7.63, 26.68], [-1.65, 6.68, 28.33], [-3.29, 7.63, 30.0], [4.97, 0.96, 6.95], [3.31, 1.91, 8.61], [4.97, 0.95, 10.26], [3.31, 1.91, 13.54], [4.96, 0.96, 15.2], [3.31, 1.91, 16.86], [4.96, 0.96, 20.1], [3.31, 1.91, 21.76], [4.96, 0.96, 23.42], [3.32, 1.9, 26.69], [4.97, 0.95, 28.36], [3.31, 1.91, 30.01], [3.31, 3.82, 6.95], [1.66, 4.78, 8.61], [3.31, 3.82, 10.26], [1.66, 4.78, 13.54], [3.31, 3.82, 15.2], [1.66, 4.78, 16.86], [3.31, 3.82, 20.1], [1.66, 4.78, 21.76], [3.31, 3.82, 23.42], [1.67, 4.78, 26.66], [3.32, 3.81, 28.34], [1.63, 4.76, 29.96], [1.66, 6.69, 6.95], [0.0, 7.64, 8.61], [1.66, 6.69, 10.26], [0.0, 7.64, 13.54], [1.66, 6.69, 15.2], [0.0, 7.64, 16.86], [1.66, 6.69, 20.1], [0.0, 7.64, 21.76], [1.66, 6.69, 23.42], [0.01, 7.65, 26.69], [1.66, 6.68, 28.33], [0.01, 7.63, 30.01], [8.28, 0.96, 6.95], [6.62, 1.91, 8.61], [8.28, 0.95, 10.26], [6.62, 1.91, 13.54], [8.27, 0.96, 15.2], [6.62, 1.91, 16.86], [8.27, 0.96, 20.1], [6.62, 1.91, 21.76], [8.27, 0.96, 23.42], [6.62, 1.9, 26.69], [8.28, 0.95, 28.33], [6.63, 1.91, 30.01], [6.62, 3.82, 6.95], [4.97, 4.78, 8.61], [6.62, 3.82, 10.26], [4.96, 4.78, 13.54], [6.62, 3.82, 15.2], [4.96, 4.78, 16.86], [6.62, 3.82, 20.1], [4.96, 4.78, 21.76], [6.62, 3.82, 23.42], [4.97, 4.77, 26.68], [6.63, 3.81, 28.34], [4.98, 4.76, 30.0], [4.97, 6.69, 6.95], [3.31, 7.64, 8.61], [4.97, 6.69, 10.26], [3.31, 7.64, 13.54], [4.96, 6.69, 15.2], [3.31, 7.64, 16.86], [4.96, 6.69, 20.1], [3.31, 7.64, 21.76], [4.96, 6.69, 23.42], [3.32, 7.63, 26.69], [4.98, 6.67, 28.35], [3.32, 7.63, 29.99], [6.78, 2.72, 50.63], [3.86, 1.54, 49.91], [0.97, 3.21, 49.91], [-3.29, 8.54, 48.28], [8.76, 1.57, 48.01], [5.49, 0.59, 47.32], [1.79, 2.74, 45.77], [-2.35, 8.0, 45.28], [8.0, 2.01, 44.8], [4.7, 1.05, 43.46], [0.15, 3.66, 42.99], [0.98, 0.32, 42.49], [7.18, 2.47, 40.89], [3.88, 1.51, 40.4], [0.98, 3.2, 39.93], [-3.17, 8.47, 38.58], [8.82, 1.55, 38.11], [5.51, 0.6, 37.61], [1.73, 2.77, 36.08], [-2.39, 8.02, 35.46], [7.89, 2.15, 35.09], [4.65, 1.1, 33.48], [0.14, 3.7, 33.38], [0.63, 0.5, 33.03], [-0.67, 7.02, 50.63], [6.34, 5.84, 49.91], [3.45, 7.51, 49.91], [4.16, 4.24, 48.28], [1.32, 5.87, 48.01], [-1.96, 4.89, 47.32], [4.27, 7.04, 45.77], [5.1, 3.7, 45.28], [0.55, 6.31, 44.8], [-2.74, 5.35, 43.46], [2.64, 7.96, 42.99], [3.47, 4.62, 42.49], [-0.26, 6.77, 40.89], [6.36, 5.81, 40.4], [3.46, 7.5, 39.93], [4.27, 4.17, 38.58], [1.38, 5.85, 38.11], [-1.93, 4.9, 37.61], [4.19, 7.09, 36.15], [5.07, 3.73, 35.46], [0.39, 6.36, 35.09], [-2.81, 5.4, 33.46], [2.57, 8.03, 33.52], [3.16, 4.88, 33.04]], "largest_force_eV_per_A": 0.035}, "run_times": ["structure search with the learned potential PET-MAD and D3 (156 atoms): 138 s on 16 vCPUs (AMD EPYC).", "r²SCAN+rVV10 potentials and edges of a bulk crystal in our DFT code, 2 runs (6 to 12 atoms): 5 to 6 s each on 16 vCPUs (AMD EPYC).", "HSE06 band edges of a bulk crystal in our DFT code, 2 runs (6 to 12 atoms): 9 to 11 s each on 16 vCPUs (AMD EPYC, Intel Xeon).", "r²SCAN+rVV10 relaxation of a slab in our DFT code, 3 runs (48 to 156 atoms): 26 to 216 s each on 16 vCPUs (AMD EPYC, Intel Xeon).", "r²SCAN+rVV10 single point of a slab in our DFT code (156 atoms): 339 s on 60 vCPUs (Intel Xeon).", "r²SCAN+rVV10 single point of a slab in our DFT code, 2 runs (48 to 108 atoms): 26 to 181 s each on 16 vCPUs (AMD EPYC)."]}